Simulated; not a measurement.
{"material": "R-3m Sr₂NI(10-14) on P-62m SrAs(10-10)", "family": "junctions of semiconductors and insulators", "design": {"substrate": "SrAs", "film": "Sr2NI", "fit": 1}, "method": "One abrupt interface between two stoichiometric slabs in vacuum, at 0 K, with the film strained to the substrate. Indices are on the axes of each space group's standard setting. Each crystal was relaxed beforehand in r²SCAN+rVV10 in VASP. The learned potential PET-MAD ranked its faces and endings, and with D3 chose the arrangement, and but for magnetic metals and some other magnets set the film's thinning and inner displacements and each slab's far face, which DFT holds as they are. r²SCAN+rVV10 in our DFT code (PAW, 480 eV, dipole correction) relaxed up to 6 Å on each side of the interface, and the same atoms of each slab alone, for up to three pairs of endings. The values are those of the pair with the highest work of separation less the cost of its two cuts, which is the potential's less what the bare slabs gain in DFT. Band edges are those of the unstrained bulk crystals in HSE06, plus any spin–orbit shift from r²SCAN in VASP, lined up by the atoms' potentials in each slab's middle, and followed to the interface along any field there.", "check_against_measurements": {"summary": "The valence offsets were compared with published measurements on 103 pairs, whatever face was measured, and the conduction offsets on 40, many of them derived from measured gaps. They were 0.91 and 0.93 eV off (root mean square). Half of the valence offsets were within 0.38 eV, but 19 missed by over 1 eV, and the worst by 3.9 eV. Sorted afterwards, those with a face that is said to be made neutral by a partly filled plane, or with a warning of a field, did no better than predicting no change, and those with a gap of over 6 eV were about 1.2 eV off. The work and the dipole are unchecked. About a fifth of the library was added after this comparison: most of its magnets, ordered alloys and semimetals, every crystal of over 24 atoms, and those with Pr, Nd or a noble gas.", "properties": {"valence offset": {"bar": "missed, with a mean error in a change of 0.92 eV, against a bar of 0.35 and 1.76 for predicting no change", "least_change_taken_as_resolved": "0.95 eV"}, "conduction offset": {"bar": "missed, with a mean error in a change of 0.70 eV, against a bar of 0.35 and 1.42 for predicting no change", "least_change_taken_as_resolved": "0.95 eV"}}}, "known_limit": "Our DFT code often warns that a k-mesh, which is shifted off Γ, lacks the crystal's symmetry. For 107 bulk crystals with that warning, the HSE06 gaps were within 0.1 eV of VASP's. Its effect on the slabs is untested.", "warnings": ["Nothing tests how far the two crystals would react in time, or whether this interface could be grown. Other faces, endings or oxygen contents can give very different values."], "caution": "Some of these results are doubtful; see the notes after them.", "substrate": {"formula": "SrAs", "space_group": "P-62m", "lattice_lengths_A": [8.263, 8.263, 6.242], "face": "(10-10)", "cells_in_the_ending": 1, "outer_planes_before_relaxing": "SrAs₂, Sr at 0.3 Å, Sr₂As₂ at 2.5 Å", "on_the_relaxed_bare_face": "each element's outermost atom lies at a depth of 0.0 Å for Sr and 0.0 Å for As", "hse06_gap_eV": 0.57, "r2scan_rvv10_gap_without_spin_orbit_coupling_eV": 0.3, "spin_orbit_coupling_included": true, "bare_ionisation_energy_eV": 3.34, "bare_electron_affinity_eV": 2.77}, "film": {"formula": "Sr2NI", "space_group": "R-3m", "lattice_lengths_A": [4.003, 4.003, 23.135], "face": "(10-14)", "cells_in_the_ending": 1, "outer_planes_before_relaxing": "Sr, NI at 0.3 Å, Sr at 0.6 Å, Sr at 3.0 Å", "on_the_relaxed_bare_face": "each element's outermost atom lies at a depth of 0.0 Å for I, 0.2 Å for Sr and 0.6 Å for N", "note": "The lattice lengths are the unstrained crystal's, and the bare levels the strained film's.", "hse06_gap_eV": 2.8, "r2scan_rvv10_gap_without_spin_orbit_coupling_eV": 2.2, "spin_orbit_coupling_included": true, "bare_ionisation_energy_eV": 4.25, "bare_electron_affinity_eV": 1.45}, "fit": "4 cells of Sr₂NI(10-14) on 3 of SrAs(10-10), with [1-210] along [1-210], in 154.7 Å² and 256 atoms; the film is strained by +4.1% and +3.2% in the plane and −1.6% along its normal", "values": {"valence_offset_eV": -1.17, "conduction_offset_eV": 1.06, "work_of_separation_J_per_m2": 0.66, "shortest_distance_across_A": 2.8, "interface_dipole_eV": -0.25, "alignment": "straddling (type I), with the lower conduction edge in SrAs and the higher valence edge in SrAs"}, "standard_errors": {}, "definitions": {"valence_offset_eV": "The film's valence edge less the substrate's.", "conduction_offset_eV": "The film's conduction edge less the substrate's.", "work_of_separation_J_per_m2": "The energy to part the interface into two relaxed slabs, with the film still strained.", "shortest_distance_across_A": "The shortest distance between an atom of the substrate and one of the film.", "interface_dipole_eV": "How far joining raises the film's levels against the substrate's, from where a common vacuum level puts them."}, "search": ["the learned potential PET-MAD, with D3's dispersion, relaxed 32 placings, and has a work of separation of 0.68 J/m² for this one", "SrAs ends, before relaxing and in one cell of its face, in SrAs₂, Sr at 0.3 Å, Sr₂As₂ at 2.5 Å", "Sr₂NI ends, before relaxing and in one cell of its face, in Sr, NI at 0.3 Å, Sr at 0.6 Å, Sr at 3.0 Å"], "other_endings": [], "bonding": "shortest distance across 2.80 Å (N–Sr, the film's atom first); contacts within 1.17 times their covalent radii and 0.7 Å of both atoms' shortest: N–Sr 1.3 per nm² at 2.80–2.84 Å, Sr–As 4.5 per nm² at 3.06–3.64 Å, I–Sr 3.2 per nm² at 3.30–3.85 Å, Sr–Sr 1.9 per nm² at 3.68–3.87 Å", "structure": {"cell_A": [[0.0, 8.263, 0.0], [-18.727, 0.0, 0.0], [0.0, 0.0, 60.48]], "symbols": "Sr As As Sr Sr Sr As As Sr As As Sr Sr As As Sr Sr Sr As As Sr As As Sr Sr As As Sr Sr Sr As As Sr As As Sr Sr As As Sr Sr Sr As As Sr As As Sr Sr As As Sr Sr Sr As As Sr As As Sr Sr As As Sr Sr Sr As As Sr As As Sr Sr As As Sr Sr Sr As As Sr As As Sr Sr As As Sr Sr Sr As As Sr As As Sr Sr As As Sr Sr Sr As As Sr As As Sr Sr As As Sr Sr Sr As As Sr As As Sr Sr As As Sr Sr Sr As As Sr As As Sr Sr As As Sr Sr Sr As As Sr As As Sr Sr N I Sr Sr N I Sr Sr N I Sr Sr N I Sr Sr N I Sr Sr N I Sr Sr N I Sr Sr N I Sr Sr N I Sr Sr N I Sr Sr N I Sr Sr N I Sr Sr N I Sr Sr N I Sr Sr N I Sr Sr N I Sr Sr N I Sr Sr N I Sr Sr N I Sr Sr N I Sr Sr N I Sr Sr N I Sr Sr N I Sr Sr N I Sr Sr N I Sr Sr N I Sr Sr N I Sr Sr N I Sr", "substrate_atoms": 144, "positions_from_the_learned_potential_A": [[-9.36, 2.33, 6.69], [-7.5, 0.03, 6.77], [-11.24, 0.03, 6.78], [-12.48, 5.6, 6.91], [-12.49, 1.59, 9.13], [-9.36, 7.09, 9.07], [-8.11, 4.14, 8.97], [-10.62, 4.14, 8.97], [-12.48, 5.41, 11.28], [-7.52, 0.0, 11.44], [-11.21, 0.0, 11.44], [-9.36, 2.66, 11.6], [-9.36, 6.8, 13.67], [-7.52, 4.13, 13.83], [-11.21, 4.13, 13.83], [-12.48, 1.28, 13.99], [-12.48, 5.7, 16.21], [-9.36, 2.93, 16.21], [-8.12, 0.0, 16.21], [-10.61, 0.0, 16.21], [-12.48, 1.28, 18.43], [-7.52, 4.13, 18.6], [-11.21, 4.13, 18.6], [-9.36, 6.8, 18.75], [-9.36, 2.66, 20.83], [-7.52, 8.26, 20.98], [-11.21, 8.26, 20.98], [-12.48, 5.41, 21.15], [-12.48, 1.57, 23.37], [-9.36, 7.06, 23.37], [-8.12, 4.13, 23.37], [-10.61, 4.13, 23.37], [-12.48, 5.41, 25.59], [-7.52, 0.0, 25.75], [-11.21, 0.0, 25.75], [-9.36, 2.66, 25.91], [-9.36, 6.8, 27.98], [-7.52, 4.13, 28.14], [-11.21, 4.13, 28.14], [-12.48, 1.28, 28.3], [-12.51, 5.76, 30.47], [-9.39, 2.92, 30.46], [-8.11, 8.25, 30.52], [-10.63, 0.04, 30.62], [-12.33, 1.48, 33.16], [-7.58, 4.07, 32.72], [-11.19, 4.18, 32.73], [-9.32, 6.51, 32.73], [-3.12, 2.33, 6.69], [-1.25, 0.03, 6.77], [-5.0, 0.03, 6.78], [-6.24, 5.6, 6.91], [-6.25, 1.59, 9.13], [-3.12, 7.09, 9.07], [-1.86, 4.14, 8.97], [-4.38, 4.14, 8.97], [-6.24, 5.41, 11.28], [-1.28, 0.0, 11.44], [-4.97, 0.0, 11.44], [-3.12, 2.66, 11.6], [-3.12, 6.8, 13.67], [-1.28, 4.13, 13.83], [-4.97, 4.13, 13.83], [-6.24, 1.28, 13.99], [-6.24, 5.7, 16.21], [-3.12, 2.93, 16.21], [-1.88, 0.0, 16.21], [-4.37, 0.0, 16.21], [-6.24, 1.28, 18.43], [-1.28, 4.13, 18.6], [-4.97, 4.13, 18.6], [-3.12, 6.8, 18.75], [-3.12, 2.66, 20.83], [-1.28, 8.26, 20.98], [-4.97, 8.26, 20.98], [-6.24, 5.41, 21.15], [-6.24, 1.57, 23.37], [-3.12, 7.06, 23.37], [-1.88, 4.13, 23.37], [-4.37, 4.13, 23.37], [-6.24, 5.41, 25.59], [-1.28, 0.0, 25.75], [-4.97, 0.0, 25.75], [-3.12, 2.66, 25.91], [-3.12, 6.8, 27.98], [-1.28, 4.13, 28.14], [-4.97, 4.13, 28.14], [-6.24, 1.28, 28.3], [-6.2, 5.68, 30.5], [-3.2, 2.89, 30.47], [-1.89, 8.23, 30.65], [-4.37, 8.21, 30.64], [-6.28, 1.38, 32.69], [-1.38, 4.06, 32.58], [-5.05, 4.11, 32.89], [-3.02, 6.44, 33.25], [-15.61, 2.33, 6.69], [-13.74, 0.03, 6.77], [-17.48, 0.03, 6.78], [-18.73, 5.6, 6.91], [-0.0, 1.59, 9.13], [-15.61, 7.09, 9.07], [-14.35, 4.14, 8.97], [-16.86, 4.14, 8.97], [0.0, 5.41, 11.28], [-13.76, 0.0, 11.44], [-17.45, 0.0, 11.44], [-15.61, 2.66, 11.6], [-15.61, 6.8, 13.67], [-13.76, 4.13, 13.83], [-17.45, 4.13, 13.83], [0.0, 1.28, 13.99], [0.0, 5.7, 16.21], [-15.61, 2.93, 16.21], [-14.36, 0.0, 16.21], [-16.85, 0.0, 16.21], [0.0, 1.28, 18.43], [-13.76, 4.13, 18.6], [-17.45, 4.13, 18.6], [-15.61, 6.8, 18.75], [-15.61, 2.66, 20.83], [-13.76, 8.26, 20.98], [-17.45, 8.26, 20.98], [0.0, 5.41, 21.15], [0.0, 1.57, 23.37], [-15.61, 7.06, 23.37], [-14.36, 4.13, 23.37], [-16.85, 4.13, 23.37], [0.0, 5.41, 25.59], [-13.76, 0.0, 25.75], [-17.45, 0.0, 25.75], [-15.61, 2.66, 25.91], [-15.61, 6.8, 27.98], [-13.76, 4.13, 28.14], [-17.45, 4.13, 28.14], [0.0, 1.28, 28.3], [-0.03, 5.77, 30.41], [-15.53, 2.98, 30.57], [-14.29, 0.07, 30.64], [-16.79, 0.03, 30.49], [-18.64, 1.48, 32.48], [-13.68, 4.22, 32.87], [-17.63, 4.28, 32.8], [-15.66, 6.6, 32.91], [-14.94, 8.09, 53.66], [-13.44, 1.89, 53.22], [-18.17, 1.89, 53.79], [-2.21, 8.09, 53.16], [-13.21, 6.02, 50.78], [-2.06, 8.09, 50.57], [-16.23, 8.09, 50.61], [-0.32, 1.89, 50.33], [-2.0, 8.08, 47.96], [-0.22, 1.89, 47.66], [-14.27, 1.9, 47.66], [-17.18, 8.09, 47.35], [-0.14, 6.02, 45.04], [-17.09, 8.09, 44.74], [-12.42, 8.1, 44.74], [-15.33, 1.89, 44.43], [-17.01, 8.08, 42.11], [-15.24, 1.89, 41.81], [-1.2, 1.9, 41.81], [-13.47, 8.09, 41.5], [-15.11, 6.0, 39.21], [-13.43, 8.11, 38.92], [-17.93, 8.06, 38.84], [-11.7, 1.92, 38.57], [-13.26, 7.9, 36.4], [-2.31, 6.23, 35.93], [-15.91, 5.63, 36.06], [-0.63, 8.16, 35.94], [-5.58, 8.09, 53.66], [-4.07, 1.89, 53.22], [-8.81, 1.89, 53.79], [-11.58, 8.09, 53.16], [-3.84, 6.02, 50.78], [-11.42, 8.09, 50.57], [-6.86, 8.09, 50.61], [-9.68, 1.89, 50.33], [-11.36, 8.08, 47.96], [-9.59, 1.89, 47.66], [-4.91, 1.9, 47.66], [-7.82, 8.09, 47.35], [-9.5, 6.02, 45.04], [-7.73, 8.09, 44.74], [-3.06, 8.1, 44.74], [-5.96, 1.89, 44.43], [-7.65, 8.08, 42.11], [-5.87, 1.89, 41.81], [-10.56, 1.9, 41.81], [-4.11, 8.09, 41.5], [-5.82, 6.02, 39.16], [-4.07, 8.08, 38.94], [-8.64, 8.12, 38.98], [-2.28, 2.03, 38.67], [-4.0, 8.21, 36.44], [-11.22, 6.05, 36.25], [-6.82, 6.32, 35.72], [-9.86, 8.11, 36.04], [-14.94, 3.96, 53.66], [-13.44, 6.02, 53.22], [-18.17, 6.02, 53.79], [-2.21, 3.96, 53.16], [-13.21, 1.89, 50.78], [-2.06, 3.96, 50.57], [-16.23, 3.96, 50.61], [-0.32, 6.02, 50.33], [-2.0, 3.95, 47.96], [-0.22, 6.02, 47.66], [-14.27, 6.03, 47.66], [-17.18, 3.96, 47.35], [-0.14, 1.89, 45.04], [-17.09, 3.96, 44.74], [-12.42, 3.96, 44.74], [-15.33, 6.02, 44.43], [-17.01, 3.95, 42.11], [-15.24, 6.02, 41.81], [-1.2, 6.03, 41.81], [-13.47, 3.96, 41.5], [-15.13, 1.9, 39.16], [-13.32, 3.9, 38.95], [-18.06, 3.91, 38.77], [-11.55, 5.86, 38.68], [-13.0, 4.01, 35.92], [-2.11, 1.87, 36.23], [-16.18, 1.13, 34.95], [-0.55, 4.04, 35.53], [-5.58, 3.96, 53.66], [-4.07, 6.02, 53.22], [-8.81, 6.02, 53.79], [-11.58, 3.96, 53.16], [-3.84, 1.89, 50.78], [-11.42, 3.96, 50.57], [-6.86, 3.96, 50.61], [-9.68, 6.02, 50.33], [-11.36, 3.95, 47.96], [-9.59, 6.02, 47.66], [-4.91, 6.03, 47.66], [-7.82, 3.96, 47.35], [-9.5, 1.89, 45.04], [-7.73, 3.96, 44.74], [-3.06, 3.96, 44.74], [-5.96, 6.02, 44.43], [-7.65, 3.95, 42.11], [-5.87, 6.02, 41.81], [-10.56, 6.03, 41.81], [-4.11, 3.96, 41.5], [-5.8, 1.92, 39.22], [-4.04, 4.01, 38.91], [-8.64, 3.95, 38.79], [-2.37, 5.99, 38.57], [-3.94, 3.9, 35.97], [-11.66, 1.62, 35.93], [-6.76, 1.92, 35.95], [-9.62, 4.08, 35.48]], "relaxed_positions_A": [[-9.36, 2.33, 6.69], [-7.5, 0.03, 6.77], [-11.24, 0.03, 6.78], [-12.48, 5.6, 6.91], [-12.49, 1.59, 9.13], [-9.36, 7.09, 9.07], [-8.11, 4.14, 8.97], [-10.62, 4.14, 8.97], [-12.48, 5.41, 11.28], [-7.52, 0.0, 11.44], [-11.21, 0.0, 11.44], [-9.36, 2.66, 11.6], [-9.36, 6.8, 13.67], [-7.52, 4.13, 13.83], [-11.21, 4.13, 13.83], [-12.48, 1.28, 13.99], [-12.48, 5.7, 16.21], [-9.36, 2.93, 16.21], [-8.12, 0.0, 16.21], [-10.61, 0.0, 16.21], [-12.48, 1.28, 18.43], [-7.52, 4.13, 18.6], [-11.21, 4.13, 18.6], [-9.36, 6.8, 18.75], [-9.36, 2.66, 20.83], [-7.52, 8.26, 20.98], [-11.21, 8.26, 20.98], [-12.48, 5.41, 21.15], [-12.48, 1.57, 23.37], [-9.36, 7.06, 23.37], [-8.12, 4.13, 23.37], [-10.61, 4.13, 23.37], [-12.48, 5.41, 25.59], [-7.52, 0.0, 25.75], [-11.21, 0.0, 25.75], [-9.36, 2.66, 25.91], [-9.36, 6.8, 27.98], [-7.52, 4.13, 28.14], [-11.21, 4.13, 28.14], [-12.48, 1.28, 28.3], [-12.5, 5.74, 30.47], [-9.39, 2.91, 30.48], [-8.11, 8.25, 30.53], [-10.63, 0.03, 30.63], [-12.35, 1.48, 33.18], [-7.59, 4.05, 32.74], [-11.18, 4.16, 32.76], [-9.31, 6.5, 32.76], [-3.12, 2.33, 6.69], [-1.25, 0.03, 6.77], [-5.0, 0.03, 6.78], [-6.24, 5.6, 6.91], [-6.25, 1.59, 9.13], [-3.12, 7.09, 9.07], [-1.86, 4.14, 8.97], [-4.38, 4.14, 8.97], [-6.24, 5.41, 11.28], [-1.28, 0.0, 11.44], [-4.97, 0.0, 11.44], [-3.12, 2.66, 11.6], [-3.12, 6.8, 13.67], [-1.28, 4.13, 13.83], [-4.97, 4.13, 13.83], [-6.24, 1.28, 13.99], [-6.24, 5.7, 16.21], [-3.12, 2.93, 16.21], [-1.88, 0.0, 16.21], [-4.37, 0.0, 16.21], [-6.24, 1.28, 18.43], [-1.28, 4.13, 18.6], [-4.97, 4.13, 18.6], [-3.12, 6.8, 18.75], [-3.12, 2.66, 20.83], [-1.28, 8.26, 20.98], [-4.97, 8.26, 20.98], [-6.24, 5.41, 21.15], [-6.24, 1.57, 23.37], [-3.12, 7.06, 23.37], [-1.88, 4.13, 23.37], [-4.37, 4.13, 23.37], [-6.24, 5.41, 25.59], [-1.28, 0.0, 25.75], [-4.97, 0.0, 25.75], [-3.12, 2.66, 25.91], [-3.12, 6.8, 27.98], [-1.28, 4.13, 28.14], [-4.97, 4.13, 28.14], [-6.24, 1.28, 28.3], [-6.2, 5.66, 30.51], [-3.2, 2.9, 30.49], [-1.89, 8.23, 30.65], [-4.37, 8.21, 30.64], [-6.26, 1.37, 32.68], [-1.39, 4.06, 32.59], [-5.05, 4.1, 32.9], [-3.02, 6.44, 33.26], [-15.61, 2.33, 6.69], [-13.74, 0.03, 6.77], [-17.48, 0.03, 6.78], [-18.73, 5.6, 6.91], [-0.0, 1.59, 9.13], [-15.61, 7.09, 9.07], [-14.35, 4.14, 8.97], [-16.86, 4.14, 8.97], [0.0, 5.41, 11.28], [-13.76, 0.0, 11.44], [-17.45, 0.0, 11.44], [-15.61, 2.66, 11.6], [-15.61, 6.8, 13.67], [-13.76, 4.13, 13.83], [-17.45, 4.13, 13.83], [0.0, 1.28, 13.99], [0.0, 5.7, 16.21], [-15.61, 2.93, 16.21], [-14.36, 0.0, 16.21], [-16.85, 0.0, 16.21], [0.0, 1.28, 18.43], [-13.76, 4.13, 18.6], [-17.45, 4.13, 18.6], [-15.61, 6.8, 18.75], [-15.61, 2.66, 20.83], [-13.76, 8.26, 20.98], [-17.45, 8.26, 20.98], [0.0, 5.41, 21.15], [0.0, 1.57, 23.37], [-15.61, 7.06, 23.37], [-14.36, 4.13, 23.37], [-16.85, 4.13, 23.37], [0.0, 5.41, 25.59], [-13.76, 0.0, 25.75], [-17.45, 0.0, 25.75], [-15.61, 2.66, 25.91], [-15.61, 6.8, 27.98], [-13.76, 4.13, 28.14], [-17.45, 4.13, 28.14], [0.0, 1.28, 28.3], [-0.03, 5.76, 30.43], [-15.54, 2.99, 30.59], [-14.3, 0.07, 30.64], [-16.8, 0.03, 30.49], [-18.64, 1.49, 32.49], [-13.69, 4.24, 32.88], [-17.64, 4.3, 32.86], [-15.66, 6.61, 32.91], [-14.93, 8.09, 53.65], [-13.42, 1.89, 53.22], [-18.15, 1.89, 53.79], [-2.19, 8.09, 53.16], [-13.19, 6.02, 50.78], [-2.04, 8.09, 50.57], [-16.21, 8.08, 50.61], [-0.3, 1.89, 50.33], [-1.98, 8.08, 47.96], [-0.2, 1.89, 47.66], [-14.26, 1.9, 47.66], [-17.16, 8.09, 47.35], [-0.12, 6.02, 45.04], [-17.07, 8.09, 44.73], [-12.4, 8.09, 44.73], [-15.31, 1.89, 44.43], [-16.99, 8.08, 42.11], [-15.22, 1.89, 41.81], [-1.18, 1.9, 41.81], [-13.45, 8.09, 41.5], [-15.09, 5.99, 39.21], [-13.42, 8.1, 38.92], [-17.94, 8.07, 38.84], [-11.7, 1.92, 38.57], [-13.26, 7.9, 36.4], [-2.3, 6.23, 35.95], [-15.92, 5.64, 36.06], [-0.62, 8.16, 35.94], [-5.56, 8.09, 53.65], [-4.05, 1.89, 53.22], [-8.79, 1.89, 53.79], [-11.56, 8.09, 53.16], [-3.83, 6.02, 50.78], [-11.4, 8.09, 50.57], [-6.85, 8.08, 50.61], [-9.66, 1.89, 50.33], [-11.34, 8.08, 47.96], [-9.57, 1.89, 47.66], [-4.89, 1.9, 47.66], [-7.8, 8.09, 47.35], [-9.48, 6.02, 45.04], [-7.71, 8.09, 44.73], [-3.04, 8.09, 44.73], [-5.95, 1.89, 44.43], [-7.63, 8.08, 42.11], [-5.86, 1.89, 41.81], [-10.54, 1.9, 41.81], [-4.09, 8.09, 41.5], [-5.81, 6.02, 39.17], [-4.06, 8.08, 38.93], [-8.63, 8.12, 38.98], [-2.27, 2.03, 38.67], [-3.99, 8.22, 36.44], [-11.22, 6.06, 36.27], [-6.82, 6.34, 35.68], [-9.85, 8.12, 36.05], [-14.93, 3.96, 53.65], [-13.42, 6.02, 53.22], [-18.15, 6.02, 53.79], [-2.19, 3.96, 53.16], [-13.19, 1.89, 50.78], [-2.04, 3.96, 50.57], [-16.21, 3.95, 50.61], [-0.3, 6.02, 50.33], [-1.98, 3.95, 47.96], [-0.2, 6.02, 47.66], [-14.26, 6.03, 47.66], [-17.16, 3.96, 47.35], [-0.12, 1.89, 45.04], [-17.07, 3.96, 44.73], [-12.4, 3.96, 44.73], [-15.31, 6.02, 44.43], [-16.99, 3.95, 42.11], [-15.22, 6.02, 41.81], [-1.18, 6.03, 41.81], [-13.45, 3.96, 41.5], [-15.12, 1.9, 39.17], [-13.32, 3.91, 38.95], [-18.05, 3.91, 38.77], [-11.55, 5.87, 38.69], [-12.99, 4.02, 35.91], [-2.11, 1.87, 36.24], [-16.16, 1.16, 34.93], [-0.56, 4.06, 35.54], [-5.56, 3.96, 53.65], [-4.05, 6.02, 53.22], [-8.79, 6.02, 53.79], [-11.56, 3.96, 53.16], [-3.83, 1.89, 50.78], [-11.4, 3.96, 50.57], [-6.85, 3.95, 50.61], [-9.66, 6.02, 50.33], [-11.34, 3.95, 47.96], [-9.57, 6.02, 47.66], [-4.89, 6.03, 47.66], [-7.8, 3.96, 47.35], [-9.48, 1.89, 45.04], [-7.71, 3.96, 44.73], [-3.04, 3.96, 44.73], [-5.95, 6.02, 44.43], [-7.63, 3.95, 42.11], [-5.86, 6.02, 41.81], [-10.54, 6.03, 41.81], [-4.09, 3.96, 41.5], [-5.78, 1.92, 39.22], [-4.04, 4.0, 38.91], [-8.65, 3.95, 38.79], [-2.36, 5.99, 38.57], [-3.92, 3.9, 35.99], [-11.66, 1.63, 35.93], [-6.76, 1.94, 35.94], [-9.63, 4.06, 35.5]], "largest_force_eV_per_A": 0.026}, "notes_on_the_results": {"warnings": ["The joined cell has rearranged, moving an atom of I in Sr₂NI by 1.3 Å, and another search could end elsewhere."]}, "run_times": ["structure search with the learned potential PET-MAD and D3 (256 atoms): 433 s on 16 vCPUs (AMD EPYC).", "r²SCAN+rVV10 potentials and edges of a bulk crystal in our DFT code, 2 runs (4 to 12 atoms): 5 to 8 s each on 16 vCPUs (AMD EPYC).", "HSE06 band edges of a bulk crystal in our DFT code, 2 runs (4 to 12 atoms): 7 to 22 s each on 16 vCPUs (AMD EPYC).", "r²SCAN+rVV10 relaxation of a slab in our DFT code, 3 runs (112 to 256 atoms): 71 to 1,638 s each on 16 vCPUs (AMD EPYC, Intel Xeon).", "r²SCAN+rVV10 single point of a slab in our DFT code (256 atoms): 664 s on 60 vCPUs (Intel Xeon).", "r²SCAN+rVV10 single point of a slab in our DFT code, 2 runs (112 to 144 atoms): 98 to 351 s each on 16 vCPUs (AMD EPYC)."]}